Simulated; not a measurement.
{"reaction": "CuCl + N2H4 → Cu(NH2)2Cl", "what": "Oxidative addition in the gas: the metal inserts into the N–NH2 bond of N2H4.", "about": "One reaction of two uncharged molecules in the gas. The first is a precursor for atomic layer or chemical vapour deposition, a fragment of one or the product of its earlier exchanges, and the other a co-reactant, etchant, by-product or radical that it may meet. Such reactions run where doses overlap, and are only analogues of those on a surface. The reaction was listed by rule, so the same pair may react faster in another way, and its molecules may never have been made. Each is taken as a monomer, though some, such as BH3 and many of Al's, dimerise. Formulas show which atoms are joined, and no multiple bonds.", "method": {"program": "PySCF 2.15.1, in Gaussian basis sets with density fitting. Elements beyond Kr have scalar-relativistic core potentials, and lighter ones no relativity.", "search": "The learned potential OrbMol-v2 searched each molecule's shapes, conformers and spins. It sought the path from random guesses with the bonds half made, and by drawing the free molecules together, and followed each saddle down on both sides. Isomers of one complex are taken to interconvert freely.", "structures": "The lowest few forms of each molecule and the lowest path's saddles were relaxed in ωB97X-D3(BJ), in def2-TZVP with def2-SVP on C and H. So were that path's intermediates, and the reactants' complex and the deepest one where the potential binds them by over 34 kJ/mol, in one whole spin. That functional also gave the harmonic vibrations (by finite differences), the dipoles, the Mayer bond orders and the Hirshfeld charges, whose free atoms are spherical, spin-restricted Hartree–Fock ones.", "energies": "Single points on those structures in def2-TZVPD, with no counterpoise correction. ωB97M-V is the main method, and each molecule has the spin that is lowest in it. Open shells are unrestricted, and so is a singlet saddle, pair's complex or molecule with a partly filled d shell, where ωB97X-D3(BJ) finds that lower. Those states were tested for stability only in that functional, from which the others start. The d⁰ molecules of Cr, Ru and Os were tested too, unless a doubt says otherwise, but are taken as open shells only where all four functionals prefer that by 8 kJ/mol or more, since exact exchange favours it. Other singlet molecules are restricted and untested. r²SCAN has no exact exchange, and usually puts barriers too low. Spin–orbit coupling is left out, but for the levels of free O, OH and halogen atoms, which are from separate first-order PBE0 runs in our DFT code.", "thermal_terms": "Ideal gases at 1 bar, of rigid rotors with unscaled harmonic vibrations, each in one conformer. The entropy of modes under about 100 cm⁻¹ is damped by Grimme's formula. All the methods share these terms.", "rates": "Transition-state theory from the free reactants over each saddle, with Eckart's tunnelling. That is in series with their meeting, as hard spheres 5 Å across, and with the products' parting, by detailed balance with such a meeting (or for a single product, with its falling apart at kT/h). They're forward rates, in the limit of high pressure, with any complex in a steady state. An error of 10 kJ/mol changes one eightfold at 300 °C. The shared entropies' error can be tenfold too, and isn't in the spread."}, "known_errors": ["Against measurements on small molecules, ωB97M-V missed three of our five marks. Its reaction enthalpies are off by 7 kJ/mol on average (8%) in 27 cases with no transition metal, which passed, and by 20 (24%) in 14 with one, which missed. Its 16 rates of abstraction are off threefold on average, which passed. Its 12 other rates are off twentyfold, and their changes between like cases by 106%, which missed. The worst are its only two of transition metals: Ti(NMe2)4 with NH3 is ten million times too slow, for no known reason, and Fe(CO)4 with H2, which changes spin, 20,000 times too fast. Its 20 activation energies are off by 7 kJ/mol (42%), which missed. In that order CCSD(T), which lacks that Ti case, is off by 6%, 16%, elevenfold, eightfold and 21%. Four more cases have no calculated rate. Nearly all the rates are of silanes and germanes, and none is of Mo, W, Ru, Rh or Ir, nor of an exchange between centres, a silylation, an addition to an oxo or a transfer of O.", "In 47 random cases with a rate, most of them small, a separate search from other random starts gave one over ten times higher in 1 (2%), by 300,000 times, and over ten times lower in 2.", "DFT refines only the potential's lowest saddle for a stage, unless that fails. "], "molecules": {"CuCl": {"spin": "singlet", "charges_e": ["Cu +0.42"], "dipole_D": 5.57, "symmetry_number": 1}, "N2H4": {"spin": "singlet", "reacting_bonds": ["N–N 1.42 Å, order 1.08"], "charges_e": ["N -0.23"], "dipole_D": 2.04, "symmetry_number": 2}, "Cu(NH2)2Cl": {"spin": "singlet", "other_spins_over_it_kJ_mol": {"triplet": {"ωB97M-V": 12.4, "PW6B95-D3(BJ)": 11.9, "PBE0-D3(BJ)": 11.9, "r²SCAN-D4": 19.2}}, "reacting_bonds": ["Cu–N 1.92 Å, order 0.59", "Cu–N 1.80 Å, order 1.06"], "charges_e": ["Cu +0.50"], "dipole_D": 3.11, "symmetry_number": 1}}, "the_parted_bond_in_the_product": "N–N 3.54 Å, order 0.05", "reaction_enthalpy_at_298_K_kJ_mol": {"ωB97M-V": 1.8, "PW6B95-D3(BJ)": -18.4, "PBE0-D3(BJ)": -27.6, "r²SCAN-D4": -108.2, "range": "110.0 kJ/mol, 282% of their mean size", "signs": "too near zero to tell"}, "of_which_zero_point_kJ_mol": -10.8, "reaction_entropy_at_298_K_J_mol_K": -127.0, "ωB97M-V_reaction_free_energy_at_1_bar_kJ_mol": {"100 °C": 49.3, "200 °C": 61.6, "300 °C": 73.6, "400 °C": 85.1}, "paths": [{"whole_spin": "singlet", "tries": 216, "path": "The lowest found. A lower one may exist.", "stages": [{"saddle_between": "the reactants' complex and the product, by descents in DFT", "imaginary_mode_cm-1": "489i", "enthalpy_over_the_free_reactants_at_298_K_kJ_mol": {"ωB97M-V": 17.2, "PW6B95-D3(BJ)": 3.9, "PBE0-D3(BJ)": -3.3, "r²SCAN-D4": -76.6, "range": "93.8 kJ/mol, 371% of their mean size", "signs": "differ"}, "of_which_zero_point_kJ_mol": -5.7, "entropy_at_298_K_J_mol_K": -148.9, "parting": ["N–N 2.00 Å, order 0.57"], "forming": ["Cu–N 1.89 Å, order 0.65", "Cu–N 1.89 Å, order 0.65"], "charge_on_the_first_reactants_atoms_e": -0.01, "spin_on_them": -0.35, "structure_Å": "Cu 0.00 0.00 0.00; Cl -1.06 -0.82 -1.65; N 1.46 1.02 0.61; H 2.28 0.61 1.05; H 1.37 1.97 0.96; N 0.13 0.22 1.87; H 0.81 -0.28 2.43; H -0.10 1.09 2.34"}], "lowest_complexes_found": [{"what": "the reactants' complex", "enthalpy_over_the_free_reactants_at_298_K_kJ_mol": {"ωB97M-V": -156.1, "PW6B95-D3(BJ)": -153.3, "PBE0-D3(BJ)": -161.0, "r²SCAN-D4": -182.1, "range": "28.8 kJ/mol, 18% of their mean size", "signs": "agree"}, "entropy_at_298_K_J_mol_K": -135.6, "parting": ["N–N 1.43 Å, order 1.06"], "forming": ["Cu–N 2.86 Å, order 0.00", "Cu–N 1.96 Å, order 0.53"], "charge_on_the_first_reactants_atoms_e": -0.22}]}], "rates": {"°C": [100, 200, 300, 400], "log10_rate_constant_cm3_per_molecule_and_s": {"ωB97M-V": [-16.5, -15.9, -15.4, -15.0], "PW6B95-D3(BJ)": [-14.7, -14.4, -14.2, -14.0], "PBE0-D3(BJ)": [-13.8, -13.7, -13.6, -13.5], "r²SCAN-D4": [-9.3, -9.3, -9.3, -9.2], "range": [7.2, 6.6, 6.1, 5.8]}, "ωB97M-V_log10_chance_per_collision": [-7.2, -6.6, -6.2, -5.8], "ωB97M-V_limited_at_300_°C_by": "a saddle", "ωB97M-V_tunnelling_factor_at_the_highest_saddle": [1.2, 1.1, 1.1, 1.1]}, "doubts": ["A single product has to lose its energy in collisions, so at a reactor's low pressure the rate can be far lower, or the product may fall apart in another way.", "Some of these results are doubtful; see the notes after them."], "notes_on_the_results": {"doubts": ["Cu(NH2)2Cl mixes spins (⟨S²⟩ is 0.84 in ωB97M-V, for 0), so one determinant describes it poorly, and nothing was projected out.", "The singlet saddle mixes spins (⟨S²⟩ is 0.20 in ωB97M-V, for 0), so one determinant describes it poorly, and nothing was projected out.", "At 100 °C and 1 bar a complex's free energy in ωB97M-V is 105 kJ/mol under both the free reactants' and the products'. So once collisions have cooled it the pair can be held there, and the products may come far more slowly than this rate, which counts only free reactants.", "The product's values are for its lowest isomer, whose new ligands are 145° apart. The path may end in a higher isomer that has them side by side, and no way between the two was sought."]}, "run_times": ["search over shapes, conformers and spins, with the learned potential OrbMol-v2, 3 runs (2 to 8 atoms): 8 to 57 s each on 4 vCPUs (AMD EPYC).", "ωB97X-D3(BJ) relaxations and vibrations, and single points in four functionals, in PySCF, 3 runs (2 to 8 atoms): 22 to 1,291 s each on 16 vCPUs (AMD EPYC).", "ωB97X-D3(BJ) relaxations and vibrations, and single points in four functionals, in PySCF (6 atoms): 35 s on 4 vCPUs (AMD EPYC).", "search for a reaction's path, with the learned potential OrbMol-v2, 2 runs (8 atoms): 57 to 307 s each on 16 vCPUs (AMD EPYC, Intel Xeon).", "ωB97X-D3(BJ) saddle search and vibrations, and single points in four functionals, in PySCF (8 atoms): 648 s on 8 vCPUs (AMD EPYC).", "ωB97X-D3(BJ) relaxation of a complex, its vibrations, and single points in four functionals, in PySCF (8 atoms): 270 s on 8 vCPUs (AMD EPYC)."]}